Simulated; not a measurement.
{"series": "Adsorption of SiH2(NEt2)2 on the Cl-ended (100) faces of Si and Ge", "what_changes": "the share of Ge", "about": "These values are gathered from the members' own records, and the series may have further members that aren't given here. A pair of members is compared in the methods that have both. The methods disagree on it if two put it in opposite orders, each by more than any stated margin, and it's otherwise too close to tell if one is within that margin. Signs are counted likewise. A percentage is null where the mean size is within the margin. Agreement between methods doesn't show that they're right.", "quantities": [{"quantity": "adsorption energy, in eV", "methods_and_checks": ["Plane-wave PAW DFT, with one adsorbate in a periodic slab's cell. A learned potential proposed the poses, r²SCAN+rVV10 relaxed the best, and the other functionals took its lowest structure, which they relaxed again on metals and left as it was elsewhere, so another form may be lower in them. Each value is for the lowest structure found in which the adsorbate stays whole, counted from the clean slab and the free adsorbate, and is negative for binding. A member that reacted in every start, or in effect in its lowest structure, is missing. Reactions weren't searched for and no barrier was calculated, so a member with no remark on a lower product may be only metastable too. Members can also differ in their cell, as each one's coverage shows, and unlike surfaces in their slab's thickness and in how fully they're ended."], "members": [{"member": "Si(100)-(2×1), with one Cl on each dimer atom", "note": "0.4 per nm²; no bond to the surface; its class is unchecked against measurements", "r²SCAN+rVV10": -0.51, "rev-vdW-DF2": -0.47, "RPBE-D3": -0.47, "HSE06-D3": -0.56, "ωB97M-V": -0.58}, {"member": "Si₀.₅Ge₀.₅(100)-(2×1), with one Cl on each dimer atom", "note": "0.4 per nm²; no bond to the surface; its class is unchecked against measurements", "r²SCAN+rVV10": -0.51, "rev-vdW-DF2": -0.47, "RPBE-D3": -0.47, "HSE06-D3": -0.57, "ωB97M-V": -0.59}, {"member": "Ge(100)-(2×1), with one Cl on each dimer atom", "note": "0.4 per nm²; no bond to the surface; its class is unchecked against measurements", "r²SCAN+rVV10": -0.51, "rev-vdW-DF2": -0.47, "RPBE-D3": -0.47, "HSE06-D3": -0.53, "ωB97M-V": -0.54}], "agreement": {"margin": 0.05, "all methods": {"on_each_member's_sign": {"agree": 3, "disagree": 0}, "on_each_pair's_order": {"agree": 0, "disagree": 0, "too_close_to_tell": 3}}, "rev-vdW-DF2 against r²SCAN+rVV10": {"on_each_member's_sign": {"agree": 3, "disagree": 0}, "on_each_pair's_order": {"agree": 0, "disagree": 0, "too_close_to_tell": 3}, "mean_difference": 0.04, "mean_absolute_difference_as_percent_of_the_mean_size": 7.8, "mean_absolute_difference_in_changes_between_members_as_percent_of_their_mean_size": null}, "RPBE-D3 against r²SCAN+rVV10": {"on_each_member's_sign": {"agree": 3, "disagree": 0}, "on_each_pair's_order": {"agree": 0, "disagree": 0, "too_close_to_tell": 3}, "mean_difference": 0.04, "mean_absolute_difference_as_percent_of_the_mean_size": 7.8, "mean_absolute_difference_in_changes_between_members_as_percent_of_their_mean_size": null}, "HSE06-D3 against r²SCAN+rVV10": {"on_each_member's_sign": {"agree": 3, "disagree": 0}, "on_each_pair's_order": {"agree": 0, "disagree": 0, "too_close_to_tell": 3}, "mean_difference": -0.0433, "mean_absolute_difference_as_percent_of_the_mean_size": 8.5, "mean_absolute_difference_in_changes_between_members_as_percent_of_their_mean_size": null}, "ωB97M-V against r²SCAN+rVV10": {"on_each_member's_sign": {"agree": 3, "disagree": 0}, "on_each_pair's_order": {"agree": 0, "disagree": 0, "too_close_to_tell": 3}, "mean_difference": -0.06, "mean_absolute_difference_as_percent_of_the_mean_size": 11.8, "mean_absolute_difference_in_changes_between_members_as_percent_of_their_mean_size": null}}}]}